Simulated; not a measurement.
{"title": "B dissolved in Nb₂N, between its sites and at its vacancies", "series": ["B in conducting nitrides, at vacancies", "B in conducting nitrides, between the sites", "Light impurities in Nb₂N, at N vacancies", "Light impurities in Nb₂N, at Nb vacancies", "Light impurities in Nb₂N, between the sites"], "method": "Plane-wave PAW DFT in VASP 6.6.1, in a neutral periodic cell of the ideal crystal, of fixed size, with no spin–orbit coupling. The supercells have no spin, though PBEsol tested the guest's main structures for a moment. The learned potentials PET-OMat-S 1.0 and PET-MAD-S 1.6 proposed structures and shaped the optimiser's steps, and give none of the values. r²SCAN relaxed them with quicker settings: a coarse 2×2×2 k-mesh, a smearing of 0.2 eV, a cutoff of 400 eV, and softer PAW datasets, some with fewer semicore shells. Those also gave the guest's force constants, by central differences with the host held still. Its final energies are single points at 500 eV, with the recommended or harder datasets, on a 5×5×5 mesh in the coarse mesh's density (Harris's energy), extrapolated from a smearing of 0.1 eV to none. For those each structure was given any symmetry that it had within 0.1 Å, and stretched to those datasets' lattice, which was relaxed at 800 eV. r²SCAN+rVV10, PBEsol and RPBE gave single points at those structures on the coarse mesh, stretched to each one's own lattice (for r²SCAN+rVV10 only to first order, by the pressure), and take r²SCAN's correction for the mesh and its force constants. Each relaxed its own gases and elements.", "search": "Each potential relaxed the guest from starts all over the crystal and within 2.8 Å of each vacancy, and shook the lowest forms. Forms with a neighbour of another element in the vacancy, and the guest at that neighbour's site, were also sought. r²SCAN screened the unlike low ones by single points, and relaxed the likeliest. A lower form can be missed, and the guest meets no other defect or guest. Twenty random cases were searched again, harder and from another seed but with the same potentials. They gave no lower interstitial, and one trap that was 0.04 eV lower. ", "definitions": "A solution energy is that of putting one guest atom in the crystal, in the lowest form found, and is positive where that costs energy. It's static unless it has the zero-point energies, of the guest and the gas alone. At a vacancy the guest may take the empty site or lie beside it, and the removed atom joins its own pure element (N₂ gas; body-centred cubic Nb), so those energies are lower in a crystal that is poor in that element, and the sites are not for one equilibrium. A binding energy is that gained when an interstitial guest meets a vacancy that is already there. A solubility is the guests per host atom in equilibrium with 1 bar of each named gas, for an ideal gas and guests that don't meet. Above about −2 it only says how far the guest's activity must fall for the solution to be dilute, and any compound that the guest forms with the host would cap it. Values at a temperature count the guest's own harmonic vibrations and its equivalent places, but not the host's vibrations, expansion, melting or changes of phase, which can be worth a decade or two. A relaxation volume is the defect's swelling of the crystal at a fixed shape: the rise in the cell's pressure times its volume, over the bulk modulus for an even scaling of the perfect crystal. A free crystal's can differ much where the crystal is anisotropic or its atoms shift under pressure, and a small one even in sign. The strain energy is roughly what the even swelling would release, and hasn't been taken off.", "known_errors": "We found no sound measurement for this sort of guest and host, so these values are unchecked. In tests, a still finer mesh moved solution and binding energies by up to 0.07 eV (6%) in eight cases, harder datasets at 600 eV by up to 0.04 eV (1%) in six, and a self-consistent density moved five solution energies by up to 0.03 eV (1%). Seventeen metals' vacancies were within 3% of a second program's. The fine mesh's own correction can be 0.6 eV (20 to 60%), so the other methods, which borrow it, aren't wholly independent. The cell's size wasn't tested. Relaxation volumes come from the coarse mesh, and were up to 12% off for five interstitials, and probably about 20% for copper's vacancy, though one doubtful test gave 50%.", "doubts": ["Some of these results are doubtful; see the notes after them."], "host": {"name": "Nb₂N", "structure": "ε-Fe₂N type, a hexagonal metal with half its octahedral holes filled", "space_group": "P-31m (162)", "r²SCAN lattice constants, Å": [5.302, 5.302, 4.974], "r²SCAN bulk modulus, under a uniform stretch with no relaxation, GPa": 272, "supercell": "108 sites, about 12 Å or more from their images", "formation energy, eV per atom": {"r²SCAN": -1.06, "r²SCAN+rVV10": -1.11, "PBEsol": -1.08, "RPBE": -0.82}, "r²SCAN mean Bader charges, e": {"Nb": 0.87, "N": -1.75}}, "forms": {"as an interstitial": {"solution energy, eV": {"from α-rhombohedral B": {"static": {"r²SCAN": -0.03, "r²SCAN+rVV10": -0.03, "PBEsol": 0.09, "RPBE": 0.07}}, "from B₂H₆, leaving H₂": {"static": {"r²SCAN": 0.09, "r²SCAN+rVV10": 0.0, "PBEsol": 0.15, "RPBE": 0.2}, "with zero-point energies": {"r²SCAN": -0.22, "r²SCAN+rVV10": -0.32, "PBEsol": -0.16, "RPBE": -0.1}}}, "agreement": "r²SCAN, r²SCAN+rVV10, PBEsol and RPBE put the static solution energy from α-rhombohedral B from -0.03 to 0.09 eV, and differ on its sign.", "log₁₀ of the solubility in this form": {"under B₂H₆ and H₂": {"100 °C": {"r²SCAN": 6.5, "r²SCAN+rVV10": 7.7, "PBEsol": 5.5, "RPBE": 4.8}, "400 °C": {"r²SCAN": 6.0, "r²SCAN+rVV10": 6.7, "PBEsol": 5.4, "RPBE": 5.0}, "800 °C": {"r²SCAN": 5.9, "r²SCAN+rVV10": 6.3, "PBEsol": 5.5, "RPBE": 5.2}}}, "r²SCAN's lowest form": {"form": "The guest is on a site of N, 0.15 Å from its centre. An atom of N (2.7 Å from the guest) lies off the sites, or shares one.", "guest's nearest atoms' distances, Å": {"Nb": [2.18, 2.18, 2.18, 2.25, 2.25, 2.25], "N": [2.66]}, "guest's Bader charge, e": -1.53, "guest's Bader volume, Å³": 10.8, "quanta of the guest's vibrations, meV": [82, 82, 86], "relaxation volume, Å³": 6.2, "strain energy of the fixed cell, eV": 0.02, "atoms around the guest (x y z from it, Å)": "Nb 1.83 -0.07 -1.19; Nb -0.85 1.62 -1.19; Nb -0.98 -1.54 -1.19; Nb 0.85 1.56 1.38; Nb -1.77 -0.04 1.38; Nb 0.92 -1.51 1.38; N 0.00 0.00 2.66; N 2.68 -1.56 0.14; N 0.01 3.10 0.14; N -2.69 -1.54 0.14"}, "other low forms": [{"static energy over that form, eV": {"r²SCAN": 0.01, "r²SCAN+rVV10": 0.01, "PBEsol": 0.03, "RPBE": 0.01}, "in r²SCAN": {"form": "The guest is on a site of N, 0.02 Å from its centre. An atom of N (4.0 Å from the guest) lies off the sites, or shares one.", "guest's nearest atoms' distances, Å": {"Nb": [2.21, 2.21, 2.22, 2.22, 2.22, 2.23]}, "guest's Bader charge, e": -1.64, "guest's Bader volume, Å³": 11.2, "quanta of the guest's vibrations, meV": [81, 83, 86], "relaxation volume, Å³": 6.5, "strain energy of the fixed cell, eV": 0.02, "atoms around the guest (x y z from it, Å)": "Nb -0.95 -1.54 -1.26; Nb 0.89 1.61 1.24; Nb 0.94 -1.53 1.30; Nb -0.86 1.57 -1.31; Nb -1.79 -0.05 1.31; Nb 1.81 -0.06 -1.29; N -2.68 -1.54 0.03; N 2.68 -1.55 0.02; N 0.01 3.11 -0.11"}}, {"static energy over that form, eV": {"r²SCAN": 0.03, "r²SCAN+rVV10": 0.03, "PBEsol": 0.04, "RPBE": 0.02}, "in r²SCAN": {"form": "The guest lies 2.1 Å from the nearest site, which is one of Nb. Site with no atom of its own within 0.7 Å: N (2.4 Å from the guest). An atom of N (4.8 Å from the guest) lies off the sites, or shares one.", "guest's nearest atoms' distances, Å": {"Nb": [2.18, 2.18, 2.18, 2.25, 2.25, 2.25], "N": [2.73]}, "guest's Bader charge, e": -1.54, "guest's Bader volume, Å³": 10.8, "quanta of the guest's vibrations, meV": [83, 83, 85], "relaxation volume, Å³": 6.2, "strain energy of the fixed cell, eV": 0.02, "atoms around the guest (x y z from it, Å)": "Nb 0.95 1.56 -1.19; Nb -1.83 0.05 -1.19; Nb 0.87 -1.61 -1.19; Nb -0.86 -1.55 1.39; Nb 1.77 0.03 1.39; Nb -0.91 1.52 1.39; N 0.00 0.00 2.73; N 2.68 1.54 0.12; N -0.01 -3.09 0.12; N -2.67 1.55 0.12"}}]}, "at the N vacancy": {"site": "N has 2 kinds of site, and its lowest vacancy found is on the Wyckoff site 2d with or without the guest.", "lone vacancy's formation energy, eV": {"r²SCAN": 3.68, "r²SCAN+rVV10": 3.85, "PBEsol": 3.82, "RPBE": 2.94}, "solution energy, with the making of the vacancy, eV": {"from α-rhombohedral B": {"static": {"r²SCAN": 1.67, "r²SCAN+rVV10": 1.83, "PBEsol": 1.97, "RPBE": 1.11}}, "from B₂H₆, leaving H₂": {"static": {"r²SCAN": 1.8, "r²SCAN+rVV10": 1.87, "PBEsol": 2.03, "RPBE": 1.25}, "with zero-point energies": {"r²SCAN": 1.48, "r²SCAN+rVV10": 1.55, "PBEsol": 1.72, "RPBE": 0.95}}}, "binding energy, eV": {"static": {"r²SCAN": 1.98, "r²SCAN+rVV10": 1.99, "PBEsol": 1.94, "RPBE": 1.9}, "with zero-point energies": {"r²SCAN": 1.98, "r²SCAN+rVV10": 1.99, "PBEsol": 1.94, "RPBE": 1.9}}, "agreement": "r²SCAN, r²SCAN+rVV10, PBEsol and RPBE put the static binding energy from 1.90 to 1.99 eV, a spread of 5% of r²SCAN's value.", "log₁₀ of the vacancies per host atom that would trap half of the guests": {"100 °C": {"r²SCAN": -26.5, "r²SCAN+rVV10": -26.6, "PBEsol": -26.2, "RPBE": -25.4}, "400 °C": {"r²SCAN": -14.6, "r²SCAN+rVV10": -14.6, "PBEsol": -14.4, "RPBE": -14.0}, "800 °C": {"r²SCAN": -9.0, "r²SCAN+rVV10": -9.0, "PBEsol": -8.9, "RPBE": -8.6}}, "in r²SCAN": {"form": "The guest is on a site of N, 0.0 Å from its centre.", "guest's nearest atoms' distances, Å": {"Nb": [2.22, 2.22, 2.22, 2.22, 2.22, 2.22]}, "guest's Bader charge, e": -1.63, "guest's Bader volume, Å³": 11.2, "quanta of the guest's vibrations, meV": [81, 84, 84], "relaxation volume, Å³": 3.4, "strain energy of the fixed cell, eV": 0.01, "atoms around the guest (x y z from it, Å)": "Nb 0.95 1.54 1.29; Nb -0.95 1.54 -1.29; Nb 1.80 0.05 -1.29; Nb 0.86 -1.59 1.29; Nb -1.80 0.05 1.29; Nb -0.86 -1.59 -1.29; N -2.69 1.55 0.00; N 2.69 1.55 0.00; N 0.00 -3.10 0.00"}}, "at the Nb vacancy": {"lone vacancy's formation energy, eV": {"r²SCAN": 2.91, "r²SCAN+rVV10": 3.1, "PBEsol": 3.19, "RPBE": 2.65}, "solution energy, with the making of the vacancy, eV": {"from α-rhombohedral B": {"static": {"r²SCAN": 2.96, "r²SCAN+rVV10": 3.12, "PBEsol": 3.28, "RPBE": 2.75}}, "from B₂H₆, leaving H₂": {"static": {"r²SCAN": 3.09, "r²SCAN+rVV10": 3.16, "PBEsol": 3.34, "RPBE": 2.89}, "with zero-point energies": {"r²SCAN": 2.75, "r²SCAN+rVV10": 2.82, "PBEsol": 3.01, "RPBE": 2.57}}}, "binding energy, eV": {"static": {"r²SCAN": -0.08, "r²SCAN+rVV10": -0.06, "PBEsol": 0.0, "RPBE": -0.03}, "with zero-point energies": {"r²SCAN": -0.06, "r²SCAN+rVV10": -0.04, "PBEsol": 0.01, "RPBE": -0.01}}, "agreement": "r²SCAN, r²SCAN+rVV10, PBEsol and RPBE put the static binding energy from -0.08 to 0.00 eV, a spread of 100% of r²SCAN's value.", "note": "The guest is hardly bound, or repelled, at the places tried near that vacancy, and one further off may bind it more.", "in r²SCAN": {"form": "The guest lies 1.91 Å from the nearest site, which is one of Nb. Site with no atom of its own within 0.7 Å: Nb (1.9 Å from the guest).", "guest's nearest atoms' distances, Å": {"Nb": [2.18, 2.19, 2.2, 2.21, 2.43], "N": [2.55, 2.73]}, "guest's Bader charge, e": -1.14, "guest's Bader volume, Å³": 12.3, "quanta of the guest's vibrations, meV": [44, 81, 88], "relaxation volume, Å³": 0.9, "strain energy of the fixed cell, eV": 0.0, "atoms around the guest (x y z from it, Å)": "Nb 1.64 -0.24 1.41; Nb 0.78 -1.67 -1.19; Nb -0.98 1.40 1.38; Nb -1.87 -0.23 -1.17; Nb -1.03 -1.69 1.40; N -0.17 -0.23 -2.54; N -0.13 -0.19 2.72; N -0.15 2.97 0.17; N 2.55 -1.72 0.11; N -2.79 -1.73 0.13"}}}, "notes_on_the_results": {"doubts": ["This crystal has empty places, and in the lowest interstitial at least one of its atoms has left its own site, which may take a high barrier. The values assume that such an atom stays near, though it may go off altogether and leave the guest with a vacancy. By the quicker settings, the guest in the undisturbed crystal lies about 0.1 eV higher, and would have a higher solution energy, a stronger binding to vacancies and perhaps a lower barrier, by up to that much."]}, "run_times": ["a perfect crystal, relaxed in r²SCAN in VASP, 4 runs (1 to 12 atoms): 56 to 1,319 s each on 32 vCPUs (AMD EPYC, Intel Xeon).", "a perfect crystal, relaxed in PBEsol in VASP, 3 runs (1 to 12 atoms): 43 to 867 s each on 32 vCPUs (AMD EPYC, Intel Xeon).", "a perfect crystal, relaxed in RPBE in VASP, 3 runs (1 to 12 atoms): 41 to 990 s each on 32 vCPUs (AMD EPYC).", "a perfect crystal, relaxed in r²SCAN+rVV10 in VASP, 3 runs (1 to 12 atoms): 102 to 2,214 s each on 32 vCPUs (AMD EPYC, Intel Xeon).", "a reference gas, relaxed in r²SCAN in VASP, with its vibrations, 3 runs (2 to 8 atoms): 197 to 926 s each on 16 vCPUs (AMD EPYC).", "a reference gas, relaxed in PBEsol in VASP, with its vibrations, 3 runs (2 to 8 atoms): 131 to 347 s each on 16 vCPUs (AMD EPYC).", "a reference gas, relaxed in RPBE in VASP, with its vibrations, 3 runs (2 to 8 atoms): 90 to 338 s each on 16 vCPUs (AMD EPYC).", "a reference gas, relaxed in r²SCAN+rVV10 in VASP, with its vibrations, 3 runs (2 to 8 atoms): 550 to 2,376 s each on 16 vCPUs (AMD EPYC).", "single points in r²SCAN and r²SCAN+rVV10 in VASP, with Bader charges by critic2, and r²SCAN's levels on the fine mesh, 13 runs (107 to 109 atoms): 3,893 to 20,948 s each on 32 vCPUs (AMD EPYC, Intel Xeon).", "a PBEsol single point in VASP, on the coarse mesh, 13 runs (107 to 109 atoms): 639 to 1,277 s each on 16 vCPUs (AMD EPYC, Intel Xeon).", "a RPBE single point in VASP, on the coarse mesh, 13 runs (107 to 109 atoms): 891 to 1,496 s each on 16 vCPUs (AMD EPYC, Intel Xeon).", "a search for forms and paths with the learned potential PET-OMat-S 1.0, which only proposes structures (109 atoms): 935 s on 8 vCPUs (Intel Xeon).", "a search for forms and paths with the learned potential PET-MAD-S 1.6, which only proposes structures (109 atoms): 1,765 s on 8 vCPUs (AMD EPYC).", "the choice of the next runs, with any further paths from the learned potential PET-OMat-S 1.0, 13 runs: 2 to 108 s each on 4 vCPUs (AMD EPYC, Intel Xeon).", "a r²SCAN single point in VASP, to screen a proposed structure, 80 runs (107 to 109 atoms): 549 to 1,960 s each on 16 vCPUs (AMD EPYC, Intel Xeon).", "a r²SCAN relaxation in VASP, with the guest's force constants, 9 runs (108 to 109 atoms): 1,825 to 3,527 s each on 32 vCPUs (AMD EPYC, Intel Xeon).", "a r²SCAN search for a saddle in VASP, with the guest's force constants and a descent to its ends, 8 runs (109 atoms): 1,526 to 11,977 s each on 32 vCPUs (AMD EPYC, Intel Xeon).", "PBEsol single points in VASP, with and without spin, 4 runs (108 to 109 atoms): 1,505 to 2,846 s each on 16 vCPUs (AMD EPYC, Intel Xeon).", "a search for single sites' forms with the learned potential PET-MAD-S 1.6, which only proposes structures, 2 runs (107 atoms): 662 to 933 s each on 4 vCPUs (AMD EPYC).", "a search for single sites' forms with the learned potential PET-OMat-S 1.0, which only proposes structures, 2 runs (107 atoms): 535 to 771 s each on 4 vCPUs (AMD EPYC).", "a r²SCAN relaxation in VASP, 2 runs (107 atoms): 1,210 to 2,294 s each on 32 vCPUs (AMD EPYC, Intel Xeon).", "a search for the guest's forms at a vacancy with the learned potential PET-OMat-S 1.0, which only proposes structures, 4 runs (108 atoms): 159 to 283 s each on 8 vCPUs (AMD EPYC, Intel Xeon).", "a search for the guest's forms at a vacancy with the learned potential PET-MAD-S 1.6, which only proposes structures, 2 runs (108 atoms): 316 to 400 s each on 8 vCPUs (AMD EPYC)."]}